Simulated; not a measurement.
{"material": "Im-3m Mo(110) on Pn-3m Cu₂O(110)", "family": "metals on semiconductors and insulators", "design": {"substrate": "Cu2O", "film": "Mo", "fit": 1}, "method": "One abrupt interface between two stoichiometric slabs in vacuum, at 0 K, with the film strained to the substrate. Indices are on the axes of each space group's standard setting. Each crystal was relaxed beforehand in r²SCAN+rVV10 in VASP. The learned potential PET-MAD ranked its faces and endings, and with D3 chose the arrangement, and but for magnetic metals and some other magnets set the film's thinning and inner displacements and each slab's far face, which DFT holds as they are. r²SCAN+rVV10 in our DFT code (PAW, 480 eV, dipole correction) relaxed up to 6 Å on each side of the interface, and the same atoms of each slab alone, for up to three pairs of endings. The values are those of the pair with the highest work of separation less the cost of its two cuts, which is the potential's less what the bare slabs gain in DFT. That pair's bare substrate is then looked up in a table, made once beforehand, of the slabs that this library's calculations relaxed for the same cut of that face. The lowest in the same cell and on the same k-mesh is taken, unless one on another mesh, or in a smaller cell that tiles this one, is clearly lower. Any with more paired anions is passed over. The table's slab is run as it stands, in this cell and on this k-mesh, and here it's 0.18 J/m² lower than the search's own. So the work of separation, the substrate's bare levels and the dipole are that slab's. The bare film is the search's own, and may not be its lowest. The field that carries the joined cell's band edges to the interface is still fitted with the search's own slab. Band edges are those of the unstrained bulk crystals in HSE06, plus any spin–orbit shift, lined up by the atoms' potentials in each slab's middle, and followed to the interface along any field there. The spin–orbit shifts of Cu₂O are from r²SCAN in VASP.", "check_against_measurements": {"summary": "The barriers were compared with published measurements on 249 pairs, whatever face was measured and with a pair's two barriers related by its measured gap, and were 0.45 eV off for electrons and 0.53 for holes (root mean square), with the largest misses on wide gaps. Their differences between two substrates under one metal beat predicting none, though for electrons only narrowly without the gaps of over 5 eV, but those between two metals on one substrate didn't: they were 0.44 eV off against 0.38, though 70% of those measured at 0.2 eV or more had the right sign. The works were compared with those of 62 pairs, mostly from liquid drops on ceramics or glass and then raised by 28% (the median by which the solid metals' calculated surface energies exceed their liquids' measured surface tensions), and were 0.76 J/m² too high on average, most of all on nitrides, SiC and diamond, and their differences were worse than predicting none (1.04 against 0.54 J/m²). The dipole is unchecked. Where two metals' barriers were calculated to differ by 0.65 eV or more, the measured difference was typically a third of that, so a ranking of metals is the calculation's, and may not hold in real contacts. The 25 electron barriers that were calculated at 0.6 eV or less, with 1.5 eV or more for holes, were 0.5 eV too low on average. About a fifth of the library was added after this comparison: most of its magnets, ordered alloys and semimetals, every crystal of over 24 atoms, and those with Pr, Nd or a noble gas. Eleven electron barriers with those metals, seven of them Cr's, were then 0.77 eV off, or 0.43 without Cr on BN, which was 2.2 eV too low. Three more were stopped unfinished.", "properties": {"electron barrier": {"bar": "missed, with an error in a change of substrate of 0.63 eV, against a bar of 0.40 and 1.31 for predicting no change", "least_change_taken_as_resolved": "0.65 eV"}, "hole barrier": {"bar": "missed, with an error in a change of substrate of 0.80 eV, against a bar of 0.40 and 1.71 for predicting no change", "least_change_taken_as_resolved": "0.8 eV"}}, "failed": {"a barrier's change between two metals on one substrate": "an error of 0.44 eV, against a bar of 0.40 and 0.38 for predicting no change", "work of separation": "an error in a change of 1.04 J/m², against a bar of 0.45 and 0.54 for predicting no change"}}, "known_limit": "Against measurements of liquid metals on crystals with a gap, this method's works of separation did worse than predicting no change. They are those of ideal, clean faces, and can be many times the measured ones, above all on diamond, SiC and nitrides.", "warnings": ["Nothing tests how far the two crystals would react in time, or whether this interface could be grown. Other faces, endings or oxygen contents can give very different values."], "caution": "Some of these results are doubtful; see the notes after them.", "substrate": {"formula": "Cu2O", "space_group": "Pn-3m", "lattice_lengths_A": [4.24, 4.24, 4.24], "face": "(110)", "cells_in_the_ending": 1, "outer_planes_before_relaxing": "Cu, Cu₂O₂ at 1.5 Å, Cu₂ at 3.0 Å (the cut goes through a plane of Cu₂, and leaves it partly filled, with Cu)", "on_the_relaxed_bare_face": "each element's outermost atom lies at a depth of 0.0 Å for Cu and 0.4 Å for O", "hse06_gap_eV": 1.95, "r2scan_rvv10_gap_without_spin_orbit_coupling_eV": 0.79, "spin_orbit_coupling_included": true, "bare_ionisation_energy_eV": 5.28, "bare_electron_affinity_eV": 3.33}, "film": {"formula": "Mo", "space_group": "Im-3m", "lattice_lengths_A": [3.149, 3.149, 3.149], "face": "(110)", "cells_in_the_ending": 1, "outer_planes_before_relaxing": "Mo, Mo at 2.2 Å", "note": "The lattice lengths are the unstrained crystal's, and the bare levels the strained film's.", "bare_work_function_eV": 5.02}, "fit": "4 cells of Mo(110) on 1 of Cu₂O(110), with [1-10] along [001], in 25.4 Å² and 72 atoms; the film is strained by −4.8% and −4.8% in the plane and +3.4% along its normal", "values": {"electron_barrier_eV": 0.91, "hole_barrier_eV": 1.04, "work_of_separation_J_per_m2": 2.75, "shortest_distance_across_A": 1.99, "interface_dipole_eV": 0.78}, "standard_errors": {}, "definitions": {"electron_barrier_eV": "The substrate's conduction edge less the Fermi level.", "hole_barrier_eV": "The Fermi level less the substrate's valence edge.", "work_of_separation_J_per_m2": "The energy to part the interface into two relaxed slabs, with the film still strained.", "shortest_distance_across_A": "The shortest distance between an atom of the substrate and one of the film.", "interface_dipole_eV": "How far joining raises the film's levels against the substrate's, from where a common vacuum level puts them."}, "search": ["the learned potential PET-MAD, with D3's dispersion, relaxed 32 placings, and has a work of separation of 2.88 J/m² for this one, against its own bare slabs", "Cu₂O ends, before relaxing and in one cell of its face, in Cu, Cu₂O₂ at 1.5 Å, Cu₂ at 3.0 Å (the cut goes through a plane of Cu₂, and leaves it partly filled, with Cu)"], "other_endings": [], "bonding": "shortest distance across 1.99 Å (Mo–O, the film's atom first); contacts within 1.17 times their covalent radii and 0.7 Å of both atoms' shortest: Mo–O 3.9 per nm² at 1.99 Å, Mo–Cu 31.5 per nm² at 2.59–3.23 Å", "structure": {"cell_A": [[4.24, 0.0, 0.0], [0.0, 5.996, 0.0], [0.0, 0.0, 50.4]], "symbols": "Cu Cu Cu O O Cu Cu Cu Cu O O Cu Cu Cu Cu O O Cu Cu Cu Cu O O Cu Cu Cu Cu O O Cu Cu Cu Cu O O Cu Cu Cu Cu O O Cu Cu Cu Cu O O Cu Mo Mo Mo Mo Mo Mo Mo Mo Mo Mo Mo Mo Mo Mo Mo Mo Mo Mo Mo Mo Mo Mo Mo Mo", "substrate_atoms": 48, "positions_from_the_learned_potential_A": [[1.82, 3.0, 7.34], [3.36, 4.6, 8.15], [3.36, 1.41, 8.15], [0.05, 3.0, 7.99], [2.24, 0.0, 8.02], [1.14, 0.0, 9.47], [0.92, 3.0, 9.65], [3.24, 1.52, 11.01], [3.24, 4.49, 11.0], [0.05, 0.01, 10.97], [2.15, 3.0, 11.03], [1.06, 3.0, 12.49], [1.06, 0.0, 12.49], [3.18, 4.5, 13.99], [3.18, 1.5, 13.99], [0.0, 3.0, 13.99], [2.12, 0.0, 13.99], [1.06, 0.0, 15.49], [1.06, 3.0, 15.49], [3.18, 1.5, 16.99], [3.18, 4.5, 16.99], [0.0, 0.0, 16.99], [2.12, 3.0, 16.99], [1.06, 3.0, 18.48], [1.06, 0.0, 18.48], [3.18, 4.5, 19.98], [3.18, 1.5, 19.98], [0.0, 3.0, 19.98], [2.12, 0.0, 19.98], [1.06, 0.0, 21.48], [1.06, 3.0, 21.48], [3.18, 1.5, 22.98], [3.18, 4.5, 22.98], [0.0, 0.0, 22.98], [2.12, 3.0, 22.98], [1.06, 3.0, 24.48], [1.06, 0.0, 24.48], [3.35, 4.5, 25.87], [3.31, 1.52, 25.92], [0.16, 2.99, 26.09], [2.28, 0.01, 25.83], [0.99, 5.89, 27.13], [1.09, 2.64, 27.65], [2.85, 0.88, 28.86], [2.82, 4.29, 29.42], [3.77, 5.4, 28.12], [2.03, 2.5, 29.24], [0.7, 5.61, 29.67], [2.35, 4.06, 43.06], [2.35, 2.56, 40.81], [2.35, 4.06, 38.51], [2.35, 2.56, 36.22], [2.35, 4.05, 33.9], [2.29, 2.53, 31.22], [0.23, 5.56, 43.06], [0.23, 4.06, 40.81], [0.23, 5.56, 38.51], [0.23, 4.06, 36.23], [0.23, 5.56, 33.94], [0.21, 4.04, 31.71], [2.35, 1.06, 43.06], [2.35, 5.56, 40.81], [2.35, 1.06, 38.51], [2.35, 5.56, 36.22], [2.35, 1.07, 33.92], [2.35, 5.57, 31.68], [0.23, 2.56, 43.06], [0.23, 1.06, 40.81], [0.23, 2.56, 38.51], [0.23, 1.06, 36.23], [0.23, 2.56, 33.92], [0.19, 1.08, 31.76]], "relaxed_positions_A": [[1.82, 3.0, 7.34], [3.36, 4.6, 8.15], [3.36, 1.41, 8.15], [0.05, 3.0, 7.99], [2.24, 0.0, 8.02], [1.14, 0.0, 9.47], [0.92, 3.0, 9.65], [3.24, 1.52, 11.01], [3.24, 4.49, 11.0], [0.05, 0.01, 10.97], [2.15, 3.0, 11.03], [1.06, 3.0, 12.49], [1.06, 0.0, 12.49], [3.18, 4.5, 13.99], [3.18, 1.5, 13.99], [0.0, 3.0, 13.99], [2.12, 0.0, 13.99], [1.06, 0.0, 15.49], [1.06, 3.0, 15.49], [3.18, 1.5, 16.99], [3.18, 4.5, 16.99], [0.0, 0.0, 16.99], [2.12, 3.0, 16.99], [1.06, 3.0, 18.48], [1.06, 0.0, 18.48], [3.18, 4.5, 19.98], [3.18, 1.5, 19.98], [0.0, 3.0, 19.98], [2.12, 0.0, 19.98], [1.06, 0.0, 21.48], [1.06, 3.0, 21.48], [3.18, 1.5, 22.98], [3.18, 4.5, 22.98], [0.0, 0.0, 22.98], [2.12, 3.0, 22.98], [1.06, 3.0, 24.48], [1.06, 0.0, 24.48], [3.34, 4.48, 25.9], [3.32, 1.52, 25.94], [0.17, 2.98, 26.1], [2.29, 0.0, 25.82], [1.02, 5.86, 27.14], [1.17, 2.67, 27.63], [2.87, 0.88, 28.92], [2.86, 4.33, 29.46], [3.8, 5.42, 28.15], [2.06, 2.54, 29.24], [0.72, 5.61, 29.69], [2.33, 4.05, 43.14], [2.33, 2.55, 40.88], [2.33, 4.05, 38.59], [2.34, 2.55, 36.27], [2.34, 4.05, 33.97], [2.28, 2.52, 31.22], [0.21, 5.55, 43.14], [0.21, 4.05, 40.88], [0.21, 5.55, 38.59], [0.22, 4.06, 36.3], [0.22, 5.55, 33.95], [0.19, 4.03, 31.74], [2.33, 1.05, 43.14], [2.33, 5.55, 40.88], [2.33, 1.06, 38.59], [2.34, 5.55, 36.28], [2.33, 1.07, 34.0], [2.33, 5.57, 31.73], [0.21, 2.55, 43.14], [0.21, 1.05, 40.88], [0.21, 2.56, 38.59], [0.22, 1.06, 36.3], [0.22, 2.56, 33.96], [0.16, 1.1, 31.76]], "largest_force_eV_per_A": 0.073}, "notes_on_the_results": {"warnings": ["Cu₂O's bare levels, and so the dipole, are those of its partly filled plane, and may be far from a real surface's. So may the line-up, where the crystals hardly bond.", "Alone, the slab of Cu₂O has rearranged, moving an atom of Cu by 1.8 Å. Its bare levels are that slab's, and the work is measured against it.", "The method joins the film to the table's slab again only where under 0.5 J/m² of work is left, so this joined cell is the search's own, and may not be the lowest. A lower one would have a higher work, and could have another line-up and dipole.", "The comparison with measurements had each search's own bare slabs and joined cell, so it doesn't test a work that is found this way."]}, "run_times": ["structure search with the learned potential PET-MAD and D3 (72 atoms): 108 s on 16 vCPUs (AMD EPYC).", "r²SCAN+rVV10 potentials and edges of a bulk crystal in our DFT code (6 atoms): 6 s on 16 vCPUs (AMD EPYC).", "HSE06 band edges of a bulk crystal in our DFT code (6 atoms): 9 s on 16 vCPUs (AMD EPYC).", "r²SCAN+rVV10 relaxation of a slab in our DFT code, 3 runs (24 to 72 atoms): 42 to 294 s each on 16 vCPUs (AMD EPYC, Intel Xeon).", "r²SCAN+rVV10 single point of a slab in our DFT code, 3 runs (24 to 72 atoms): 17 to 196 s each on 16 vCPUs (AMD EPYC, Intel Xeon).", "r²SCAN+rVV10 single point of the table's slab in our DFT code (48 atoms): 168 s on 16 vCPUs (Intel Xeon).", "HSE06 band edges of Cu₂O, at listed points and over the zone, in our DFT code (6 atoms): 9 s on 16 vCPUs (AMD EPYC)."]}